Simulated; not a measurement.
{"series": "Local modes of Mg_Hf–N_O in monoclinic HfO₂, by charge", "what_changes": "the charge", "about": "These values are gathered from the members' own records, and the series may have further members that aren't given here. A pair of members is compared in the methods that have both. The methods disagree on it if two put it in opposite orders, each by more than any stated margin, and it's otherwise too close to tell if one is within that margin. Signs are counted likewise. A percentage is null where the mean size is within the margin. Agreement between methods doesn't show that they're right.", "quantities": [{"quantity": "the harmonic wavenumber of the highest local vibrational mode of the defect's light atoms and their neighbours, in cm⁻¹", "methods_and_checks": ["Plane-wave PAW DFT in VASP, by finite displacements, in cells of 64 to 224 sites. Each method relaxes the defect itself, on one fixed lattice. A mode counts as local only outside the host's phonon bands, so a defect with none may still vibrate faster than one whose mode lies in a gap between them. Another method's value is for the mode that is highest in r²SCAN, though it may not be that method's own highest. It's r²SCAN's value times their ratio, which may be from a smaller cell or fewer k-points. A small v is a vacancy. For modes of heavier atoms, r²SCAN passed a check against 45 measured lines in semiconductors, with none in an oxide. It found no mode for one. Its harmonic values of the rest were 2.0% off on average and 9% at worst, and its changes between defects in one host were 8% off, with the right sign in 269 of the 270 that were over 3%. HSE06 was about 2% off, and PBEsol and RPBE 3 to 4% too low."], "members": [{"member": "0", "note": "In r²SCAN it lies 26% above the host's phonon bands. The light atom with the largest share is N (55%), which is nearest to O at 1.39 Å and Hf at 2.21 Å.", "r²SCAN": 1031.0, "HSE06": 1118.0, "PBEsol": 1054.0, "RPBE": 1021.0}, {"member": "+2", "note": "In r²SCAN it lies 44% above the host's phonon bands. The light atom with the largest share is N (53%), which is nearest to O at 1.32 Å and O at 1.38 Å.", "r²SCAN": 1178.0, "HSE06": 1264.0, "PBEsol": 1158.0, "RPBE": 1133.0}], "agreement": {"margin": 10.0, "all methods": {"on_each_member's_sign": {"agree": 2, "disagree": 0}, "on_each_pair's_order": {"agree": 1, "disagree": 0}}, "HSE06 against r²SCAN": {"on_each_member's_sign": {"agree": 2, "disagree": 0}, "on_each_pair's_order": {"agree": 1, "disagree": 0}, "mean_difference": 86.5, "mean_absolute_difference_as_percent_of_the_mean_size": 7.8, "mean_absolute_difference_in_changes_between_members_as_percent_of_their_mean_size": 0.7}, "PBEsol against r²SCAN": {"on_each_member's_sign": {"agree": 2, "disagree": 0}, "on_each_pair's_order": {"agree": 1, "disagree": 0}, "mean_difference": 1.5, "mean_absolute_difference_as_percent_of_the_mean_size": 1.9, "mean_absolute_difference_in_changes_between_members_as_percent_of_their_mean_size": 29.3}, "RPBE against r²SCAN": {"on_each_member's_sign": {"agree": 2, "disagree": 0}, "on_each_pair's_order": {"agree": 1, "disagree": 0}, "mean_difference": -27.5, "mean_absolute_difference_as_percent_of_the_mean_size": 2.5, "mean_absolute_difference_in_changes_between_members_as_percent_of_their_mean_size": 23.8}}}]}